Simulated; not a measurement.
{"formula": "FrScF4", "space_group": "Cmcm", "property": "effective masses", "method": {"name": "r²SCAN without spin–orbit coupling or phonons, as the bare bands' conductivity masses, averaged over each edge's carriers at 300 K", "program": "The DFT code and BoltzTraP2 26.3.1"}, "notes": ["A carrier's mass is the harmonic mean over directions.", "The distance to the next band is the least at one k-point, among the states within 0.1 eV of the edge.", "Spin–orbit coupling on its heavy atoms can change the masses markedly.", "Values are capped at 50 mₑ. A heavier mass is only rough, and the interpolation's noise can make it far too light.", "Coordinates of k are in the reciprocal axes of the conventional cell.", "The remaining notes are on the crystal's structure and ground state.", "Nearly all the compounds of Fr from which the hull is built are copies of like elements' compounds, so a missing competing phase is likelier than usual.", "The gap of a halide in r²SCAN is typically 25 to 35% too narrow, by our tests.", "With spin–orbit coupling a gap in r²SCAN is usually too narrow, so it needn't be nearer the real one than the gap without."], "caution": "Some of these results are doubtful; see the notes after them.", "structure": {"cell": {"a": 4.124, "b": 14.364, "c": 8.201}, "sites": [["Fr", "4c", 0, 0.2912, 0.25], ["Sc", "4a", 0, 0, 0], ["F", "4b", 0, 0.5, 0], ["F", "4c", 0, -0.0042, 0.25], ["F", "8f", 0, 0.1373, 0.5019]], "relaxed_in": "r²SCAN", "starting_structure": "a guess, made by putting other elements into another crystal's structure, with its cell estimated from like compounds, by learned potentials and a fit to DFT's volumes"}, "values": {"electron_mass_mₑ": 1.9, "electron_masses_by_direction_mₑ": {"along c": 1.3, "along a": 1.3, "along b": "over 50"}, "electron_density_of_states_mass_mₑ": 3.8, "effective_density_of_conduction_states_at_300_K_per_cm3": 1.9e+20, "conduction_bottom_at": "zone-boundary point k = (0, 1, 0)", "distance_to_the_next_conduction_band_eV": 0.51, "hole_mass_mₑ": 5.7, "hole_masses_by_direction_mₑ": {"along a": 4.1, "along c": 6.1, "along b": 8.7}, "hole_density_of_states_mass_mₑ": 8.2, "effective_density_of_valence_states_at_300_K_per_cm3": 5.9e+20, "valence_top_at": "near k = (0.46, 0, 0.03)", "distance_to_the_next_valence_band_eV": 0.0}, "ground_state": {"method": "r²SCAN", "program": "dft", "energy_above_hull_meV_per_atom": 4, "magnetic_order": "none"}, "notes_on_the_results": {"notes": ["Electrons, whose edge lies at the zone-boundary point k = (0, 1, 0): 1.26 mₑ along c, 1.29 along a and over 4800 along b, with a harmonic mean of 1.92. Their density-of-states mass, with all bands and valleys, is 3.81 mₑ. At the edge's own wavevector, the next band lies 0.62 eV higher. Among the states within 0.1 eV of the edge, that vertical distance falls to about 0.51 eV."], "on_the_method": {"known_error": "We have no test on bands as narrow as its holes', whose masses depend strongly on the functional, and whose real carriers often hop as small polarons, while in our tests the electrons' masses of 12 semiconductors were 8% off HSE06's."}}, "run_times": {"this_property": ["r²SCAN single point with band energies, 2 runs (12 atoms, 48 k-points): 7 s (bands at 2 k-points) and 13 s (bands at 56 k-points) on 4 vCPUs (AMD EPYC).", "r²SCAN single point with band energies, 4 runs (12 atoms, 48 k-points): from 12 s (bands at 275 k-points) to 28 s (bands at 320 k-points) on 16 vCPUs, summing to 78 s.", "BoltzTraP2, band interpolation and Boltzmann transport (12 atoms, 10 bands, 544 irreducible k-points): 6 s on 4 vCPUs (Intel Xeon).", "Together these used 23 vCPU-minutes."]}}